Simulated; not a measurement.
{"property": "segregation of a dopant, solute or vacancy to a planar fault", "host": "Nb", "host_structure": "bcc", "fault": "top of the slip by 1/2[1 -1 1] on (1 1 0)", "guest": "Rh on a site of Nb", "series": ["Guests on sites of Nb at the top of the slip by 1/2[1 -1 1] on (1 1 0) in bcc Nb"], "definition": "A segregation energy is that of the cell with the guest at a site, less that with it at the reference, 10.6 Å from the fault's middle. A negative one means that the fault binds the guest. The crystal has slipped by 0.50 of the vector, where its energy is highest, so a negative one lowers the barrier to slip.", "method": "r²SCAN, with plane waves and PAW, in a fixed periodic cell of 108 sites, in which the faults lie 21 Å apart and the guest 9.3 Å from its images. The learned potential PET-MAD, which knows no charge, relaxed 15 starts, with the guest or its neighbours pushed off each site. r²SCAN relaxed every atom, from each ideal site, keeping each start's symmetry, with each atomic plane's centre held sideways. The plane waves faded out smoothly about a cutoff of 450 eV, with Gaussian smearing of 0.2 eV, and energies are taken to zero width. It was relaxed on 4×3×1 k-points, and its energy is on 7×6×2 (generalised). The DFT code's search for lower electronic states ran on each final structure, on the coarser mesh, and included magnetic ones. PBEsol and RPBE repeated the main sites as single points on r²SCAN's structures, at 360 and 360 eV. The structures were scaled by 0.991 for PBEsol and 1.008 for RPBE, which brings the pure host to that functional's own volume. There is no spin–orbit coupling, and no vibration or temperature. Neighbours are listed out to 3.49 Å, or to 1.22 times the nearest one's distance if that is more.", "known_errors": "These segregation energies haven't been checked against measurements. Wider or longer cells, or denser k-meshes, moved the energies of ten substitutional solutes in nonmagnetic elemental metals by 0.005 eV (5%) on average, and at most by 0.02. Larger cells weren't tried in compounds. A search with three times the starts and no symmetry changed one of 13 cases drawn at random, none of them an interstitial, by over 0.01 eV. That was Ni in TiN, by 0.06, which can leave its site in several directions. A metal's expansion is an estimate, corrected by the finer mesh's stress and a guessed stiffness, and can differ by 0.05 Å from its relaxed structure's.", "segregation_energy_on_the_site_nearest_the_fault's_middle_eV": {"r2SCAN": 0.239, "PBEsol": 0.27, "RPBE": 0.223}, "agreement": "The methods agree on the sign. They span 0.047, or 19% of their mean size.", "lowest_site_near_the_fault": {"height_ang": -5.91, "segregation_energy_eV": {"r2SCAN": 0.036, "PBEsol": 0.041, "RPBE": 0.036}}, "sites": [{"height_ang": -1.25, "segregation_energy_eV": {"r2SCAN": 0.239, "PBEsol": 0.27, "RPBE": 0.223}, "r2SCAN": {"without_the_guest": {"neighbours_ang": "4 Nb at 2.861, 2 Nb at 2.868, 2 Nb at 2.882, 2 Nb at 3.304, 2 Nb at 3.310", "bader_charge_e": -0.02}, "neighbours_ang": "2 Nb at 2.708, 2 Nb at 2.731, 2 Nb at 2.881, 1 Nb at 2.887, 1 Nb at 2.894, 2 Nb at 3.226, 1 Nb at 3.306, 1 Nb at 3.311", "move_off_the_site_ang": 0.17, "bader_charge_e": -1.52, "segregation_on_the_coarser_mesh_eV": 0.221}}, {"height_ang": -3.6, "segregation_energy_eV": {"r2SCAN": 0.203, "PBEsol": 0.201, "RPBE": 0.18}, "r2SCAN": {"without_the_guest": {"neighbours_ang": "2 Nb at 2.846, 4 Nb at 2.861, 2 Nb at 2.868, 2 Nb at 3.291, 2 Nb at 3.304, 2 Nb at 3.310", "bader_charge_e": 0.02}, "neighbours_ang": "2 Nb at 2.805, 1 Nb at 2.822, 1 Nb at 2.830, 1 Nb at 2.837, 2 Nb at 2.846, 1 Nb at 2.855, 2 Nb at 3.269, 2 Nb at 3.300, 2 Nb at 3.313", "move_off_the_site_ang": 0.02, "bader_charge_e": -1.49, "segregation_on_the_coarser_mesh_eV": 0.197}}, {"height_ang": -5.91, "segregation_energy_eV": {"r2SCAN": 0.036, "PBEsol": 0.041, "RPBE": 0.036}, "r2SCAN": {"without_the_guest": {"neighbours_ang": "2 Nb at 2.846, 6 Nb at 2.862, 2 Nb at 3.291, 4 Nb at 3.305", "bader_charge_e": 0.01}, "neighbours_ang": "2 Nb at 2.819, 4 Nb at 2.827, 2 Nb at 2.837, 2 Nb at 3.286, 2 Nb at 3.295, 2 Nb at 3.304", "move_off_the_site_ang": 0.01, "bader_charge_e": -1.52, "segregation_on_the_coarser_mesh_eV": 0.033}}, {"height_ang": -8.25, "segregation_energy_eV": {"r2SCAN": 0.008}, "r2SCAN": {"without_the_guest": {"neighbours_ang": "8 Nb at 2.862, 6 Nb at 3.305", "bader_charge_e": 0.0}, "neighbours_ang": "2 Nb at 2.825, 6 Nb at 2.831, 4 Nb at 3.298, 2 Nb at 3.303", "move_off_the_site_ang": 0.0, "bader_charge_e": -1.52, "segregation_on_the_coarser_mesh_eV": 0.006}}, {"height_ang": -10.59, "role": "the reference", "stands_at_eV": 0.0, "r2SCAN": {"without_the_guest": {"neighbours_ang": "8 Nb at 2.861, 6 Nb at 3.304", "bader_charge_e": 0.0}, "neighbours_ang": "4 Nb at 2.826, 4 Nb at 2.833, 4 Nb at 3.297, 2 Nb at 3.303", "move_off_the_site_ang": 0.0, "bader_charge_e": -1.51}}], "change_in_the_fault's_energy_for_each_percent_of_those_sites_mJ_per_m2": {"about": "It's an estimate for dilute guests spread at random, with no segregation. One part sums the energies on the 6 atomic planes of Nb nearest the fault, and is uncertain by about 1.0, from the reference alone. The other is from the fault's own stress, as each per cent changes the lattice by −0.103%, taken as alike along all axes.", "r2SCAN": 17.9, "its_parts": {"from_the_sites": 19.8, "from_the_lattice": -1.9}}, "relaxation_volume_at_the_reference_from_the_cell's_pressure_r2SCAN_ang3": -5.6, "clean_fault_r2SCAN": {"energy_mJ_per_m2": 670, "expansion_along_the_normal_ang": 0.15, "volume_for_each_site_ang3": 18.16}, "perfect_crystal_r2SCAN": {"space_group": "Im-3m (229)", "unstrained_cell_to_which_the_indices_refer": {"a_ang": 3.304, "b_ang": 3.304, "c_ang": 3.304, "alpha": 90.0, "beta": 90.0, "gamma": 90.0}, "bulk_modulus_at_fixed_shape_and_sites_GPa": 174}, "structures_r2SCAN": {"about": "The atoms are those nearest the guest, in Å from it, with z along the fault's normal.", "cell_ang": [[7.629, -5.395, 0.0], [1.907, 10.79, 0.0], [-1.431, 0.0, 21.181]], "at_a_height_of_-1.25_ang": ["Rh 0.000 0.000 0.000", "Nb -0.902 2.547 0.171", "Nb 0.898 -2.549 0.171", "Nb 0.968 1.329 -2.181", "Nb -0.975 -1.330 -2.177", "Nb 2.877 0.000 0.119", "Nb -2.880 -0.014 0.120", "Nb -1.363 -0.017 2.545", "Nb 1.368 0.006 2.550", "Nb -1.925 1.353 -2.205", "Nb 1.927 -1.361 -2.200", "Nb 1.915 2.689 0.187", "Nb -1.925 -2.687 0.187", "Nb 0.458 2.754 2.686", "Nb -0.468 -2.774 2.686", "Nb 2.373 -2.724 2.620", "Nb -2.380 2.730 2.620", "Nb 0.000 -0.003 -4.509", "Nb -0.021 -4.025 -2.149", "Nb 0.007 4.027 -2.155", "Nb 3.831 1.342 -2.154", "Nb -3.843 -1.345 -2.151", "Nb -3.814 2.690 0.150", "Nb -4.242 -0.011 2.647", "Nb 3.325 2.697 2.689", "Nb -3.335 -2.689 2.686", "Nb -0.488 1.341 4.961", "Nb 0.476 -1.344 4.962"], "at_the_reference": ["Rh 0.000 0.000 0.000", "Nb 0.945 1.334 -2.303", "Nb -0.945 -1.334 2.303", "Nb 0.947 1.334 2.305", "Nb -0.947 -1.334 -2.305", "Nb -0.944 2.670 0.000", "Nb 0.944 -2.670 0.000", "Nb 2.833 0.000 0.000", "Nb -2.833 0.000 0.000", "Nb -1.906 1.349 2.326", "Nb 1.906 -1.349 -2.326", "Nb -1.908 1.348 -2.327", "Nb 1.908 -1.348 2.327", "Nb 1.907 2.697 0.001", "Nb -1.907 -2.697 -0.001", "Nb 0.000 0.000 -4.659", "Nb 0.000 0.000 4.659", "Nb -0.003 4.040 2.321", "Nb -0.002 4.040 -2.322", "Nb 3.811 1.345 2.321", "Nb -3.811 -1.345 -2.321", "Nb 0.002 -4.040 2.322", "Nb 0.003 -4.040 -2.321", "Nb 3.812 1.345 -2.321", "Nb -3.812 -1.345 2.321", "Nb 3.815 -2.697 0.000"]}, "run_times": ["r²SCAN relaxation of the perfect crystal, in the DFT code (1 atoms): 10 s on 8 vCPUs (AMD EPYC).", "r²SCAN single points of the perfect crystal, in the DFT code (9 atoms): 92 s on 8 vCPUs (AMD EPYC).", "r²SCAN relaxations and single points along a slip, in the DFT code (9 atoms): 544 s on 16 vCPUs (AMD EPYC).", "a search of a guest's sites and forms on the learned potential PET-MAD (108 atoms): 43 s on 16 vCPUs (AMD EPYC).", "r²SCAN runs of the wide cell without a guest, in the DFT code, 2 runs (108 atoms): 385 to 439 s each on 16 vCPUs (AMD EPYC).", "r²SCAN relaxation and single point of a guest at one site, in the DFT code, 5 runs (108 atoms): 1,779 to 3,189 s each on 16 vCPUs (AMD EPYC, Intel Xeon, Intel Xeon 6975P-C).", "PBEsol search for the perfect crystal's volume, in the DFT code (1 atoms): 4 s on 8 vCPUs (AMD EPYC).", "PBEsol single points on r²SCAN's structures, in the DFT code, 4 runs (108 atoms): 586 to 732 s each on 16 vCPUs (Intel Xeon 6975P-C).", "RPBE search for the perfect crystal's volume, in the DFT code (1 atoms): 4 s on 8 vCPUs (AMD EPYC).", "RPBE single points on r²SCAN's structures, in the DFT code, 4 runs (108 atoms): 641 to 1,059 s each on 16 vCPUs (Intel Xeon 6975P-C, Intel Xeon Platinum 8488C)."]}